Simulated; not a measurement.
{"series": "Selective deposition: each precursor on a layer of Hacac [acetylacetone (enol)] on amorphous TiO₂ with 4.1 OH per nm²", "what_changes": "the precursor", "about": "These values are gathered from the members' own records, and the series may have further members that aren't given here. A pair of members is compared in the methods that have both. The methods disagree on it if two put it in opposite orders, each by more than any stated margin, and it's otherwise too close to tell if one is within that margin. Signs are counted likewise. A percentage is null where the mean size is within the margin. Agreement between methods doesn't show that they're right.", "quantities": [{"quantity": "the whole precursor's adsorption energy on the full layer, in eV", "methods_and_checks": ["Plane-wave PAW DFT on slabs in the DFT code. Learned potentials proposed the structures, r²SCAN+rVV10 converged them, and any other method is a single point on those. Energies have no zero-point terms. Each member has the fastest of its searched reactions, by transition-state theory at 250 °C and 10 Pa, so the sort can change along the series. A product can fall back until its by-product leaves, or until a further step uses it up, which is assumed to take a second. An H atom that splits off an arriving molecule on a metal is assumed not to return. The layer is one packing in a small periodic cell, on an ideal slab, and a missing molecule repeats in every cell. A real layer has a range of gaps, and boundaries and dirt, and can spread aside to make room. A co-reactant can also change it, as by hydrolysing a silane's remaining ligands. So these numbers don't say whether a real film grows. No barrier in a layer has been checked against a measurement. Forty cases on layers were searched again, from another seed and with twice the effort. In r²SCAN+rVV10, 76 bound states moved by 0.06 eV on average (5% of the binding), and three were lower by 0.2 to 0.9 eV. 126 reactions' tops moved by 0.15 eV (13% of their mean distance from the gas's level): 12 were lower by 0.2 to 1.3 eV, and 14 higher by 0.2 to 1.0. So the fastest rate at 250 °C moved over a hundredfold on 17 of 75 faces. Both searches share their potentials and their rules for sites, and can miss the same path. These are calculated steps on ideal slabs, and no forecast of whether or where a film grows, even where the methods agree. A rule that we built on such steps called 22 of 50 published cases of selective deposition rightly (44%), where always saying “no selectivity” gets 25."], "members": [{"member": "Hf(NMe₂)₄ [tetrakis(dimethylamido)hafnium]", "r²SCAN+rVV10": -1.22, "rev-vdW-DF2": -0.8, "optB88-vdW": -1.31, "HSE06-D3(BJ)": -1.17}, {"member": "HfCl₄ [hafnium tetrachloride]", "r²SCAN+rVV10": -1.92, "rev-vdW-DF2": -1.61, "optB88-vdW": -1.92, "HSE06-D3(BJ)": -2.18, "ωB97M-V": -2.11}, {"member": "MoCl₅ [molybdenum pentachloride]", "r²SCAN+rVV10": -0.89, "rev-vdW-DF2": -0.74, "optB88-vdW": -1.1, "HSE06-D3(BJ)": -1.14}, {"member": "Ru(EtCp)₂ [bis(ethylcyclopentadienyl)ruthenium]", "r²SCAN+rVV10": -1.12, "rev-vdW-DF2": -0.96, "optB88-vdW": -1.43, "HSE06-D3(BJ)": -1.28}, {"member": "Ru(tmm)(CO)₃ [tricarbonyl(trimethylenemethane)ruthenium]", "r²SCAN+rVV10": -0.84, "rev-vdW-DF2": -0.7, "optB88-vdW": -1.04, "HSE06-D3(BJ)": -0.93, "ωB97M-V": -0.88}, {"member": "Ti(NMe₂)₄ [tetrakis(dimethylamido)titanium]", "r²SCAN+rVV10": -1.06, "rev-vdW-DF2": -0.89, "optB88-vdW": -1.38, "HSE06-D3(BJ)": -1.2}, {"member": "TiCl₄ [titanium tetrachloride]", "r²SCAN+rVV10": -1.18, "rev-vdW-DF2": -0.91, "optB88-vdW": -1.2, "HSE06-D3(BJ)": -1.44, "ωB97M-V": -1.25}]}, {"quantity": "the energy of the fastest reaction's top on the full layer, from the reactants, in eV"}, {"quantity": "the whole precursor's adsorption energy on the layer with one molecule missing, in eV", "methods_and_checks": ["Plane-wave PAW DFT on slabs in the DFT code. Learned potentials proposed the structures, r²SCAN+rVV10 converged them, and any other method is a single point on those. Energies have no zero-point terms. Each member has the fastest of its searched reactions, by transition-state theory at 250 °C and 10 Pa, so the sort can change along the series. A product can fall back until its by-product leaves, or until a further step uses it up, which is assumed to take a second. An H atom that splits off an arriving molecule on a metal is assumed not to return. The layer is one packing in a small periodic cell, on an ideal slab, and a missing molecule repeats in every cell. A real layer has a range of gaps, and boundaries and dirt, and can spread aside to make room. A co-reactant can also change it, as by hydrolysing a silane's remaining ligands. So these numbers don't say whether a real film grows. No barrier in a layer has been checked against a measurement. Forty cases on layers were searched again, from another seed and with twice the effort. In r²SCAN+rVV10, 76 bound states moved by 0.06 eV on average (5% of the binding), and three were lower by 0.2 to 0.9 eV. 126 reactions' tops moved by 0.15 eV (13% of their mean distance from the gas's level): 12 were lower by 0.2 to 1.3 eV, and 14 higher by 0.2 to 1.0. So the fastest rate at 250 °C moved over a hundredfold on 17 of 75 faces. Both searches share their potentials and their rules for sites, and can miss the same path. These are calculated steps on ideal slabs, and no forecast of whether or where a film grows, even where the methods agree. A rule that we built on such steps called 22 of 50 published cases of selective deposition rightly (44%), where always saying “no selectivity” gets 25."], "members": [{"member": "Hf(NMe₂)₄ [tetrakis(dimethylamido)hafnium]", "r²SCAN+rVV10": -1.77, "rev-vdW-DF2": -1.48, "optB88-vdW": -1.91, "HSE06-D3(BJ)": -1.86}, {"member": "HfCl₄ [hafnium tetrachloride]", "note": "The full layer's own pose binds less well without the missing molecule.", "r²SCAN+rVV10": -1.69, "rev-vdW-DF2": -1.35, "optB88-vdW": -1.64, "HSE06-D3(BJ)": -1.96, "ωB97M-V": -1.9}, {"member": "MoCl₅ [molybdenum pentachloride]", "r²SCAN+rVV10": -1.2, "rev-vdW-DF2": -1.02, "optB88-vdW": -1.25, "HSE06-D3(BJ)": -1.37}, {"member": "Ru(EtCp)₂ [bis(ethylcyclopentadienyl)ruthenium]", "r²SCAN+rVV10": -0.98, "rev-vdW-DF2": -0.86, "optB88-vdW": -1.22, "HSE06-D3(BJ)": -1.16, "ωB97M-V": -1.09}, {"member": "Ru(tmm)(CO)₃ [tricarbonyl(trimethylenemethane)ruthenium]", "r²SCAN+rVV10": -0.79, "rev-vdW-DF2": -0.62, "optB88-vdW": -0.97, "HSE06-D3(BJ)": -0.88, "ωB97M-V": -0.85}, {"member": "Ti(NMe₂)₄ [tetrakis(dimethylamido)titanium]", "r²SCAN+rVV10": -0.91, "rev-vdW-DF2": -0.73, "optB88-vdW": -1.16, "HSE06-D3(BJ)": -1.06}, {"member": "TiCl₄ [titanium tetrachloride]", "note": "The full layer's own pose binds less well without the missing molecule.", "r²SCAN+rVV10": -0.95, "rev-vdW-DF2": -0.67, "optB88-vdW": -0.97, "HSE06-D3(BJ)": -1.22, "ωB97M-V": -1.0}]}, {"quantity": "the energy of the fastest reaction's top on the layer with one molecule missing, from the reactants, in eV"}]}